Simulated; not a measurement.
{"subject": "Diffusion of As in place of Si, with one Si vacancy, at charge 0, along the Σ19 (331)[1-10] symmetric tilt boundary of Si (diamond)", "series": ["Vacancies, alone or with a guest, diffusing along the Σ19 (331)[1-10] symmetric tilt boundary of Si (diamond), in which the moving element or its charge changes", "Diffusion of As in place of Si, with one Si vacancy, at charge 0, along grain boundaries of Si (diamond), in which the boundary changes"], "method": "Plane-wave PAW r²SCAN, at a cutoff of 390 eV, with no spin–orbit coupling, zero-point energy, tunnelling or entropy. The periodic cell has 156 sites and one defect, 10.2 Å from its images. Its size is fixed, as are the atoms at its second boundary, 16.3 Å away. The perfect crystal's cell has 216 sites, and meshes that are about as dense. A learned potential proposed the defect's forms and the hops between them, some of several atoms at once, within about 4.5 Å of the boundary. An optimiser of ours then relaxed on r²SCAN's forces the forms that might be lowest, and the forms and saddles of the lowest routes, aiming at 0.03 eV/Å, on 5 k-points and with a Gaussian smearing of 0.01 eV. It passed by those of the host's hops that the potential, corrected by the case's DFT results, put about 0.3 eV or more under their route's top. For some lesser hop it found only a path that stays under the route's top, and no saddle. Hops in which atoms pass from site to site in a ring round the cell were left out. Each relaxed hop was traced from end to end, in steps that move no atom by more than about 0.7 Å, so a short one may have no points but its ends and its top. No frequencies were calculated. Each energy is a single point on 5 k-points, with a search for lower electronic states, extrapolated from a smearing of 0.01 eV. In the hybrids that search is the program's lighter one. The other methods are such single points on r²SCAN's deciding structures, on 5 k-points, scaled to their own volume of Si: HSE06 (300 eV, lengths × 0.999), DD-PBE0 (300 eV, lengths × 1.0024) and PBEsol (300 eV, lengths × 0.9978). Lengths, charges and moments are r²SCAN's. DD-PBE0 is a dielectric-dependent hybrid, whose share of exact exchange, 0.085, is one over r²SCAN's electronic permittivity of the host. Levels are means over the k-points, counted from the perfect crystal's valence edge. One with little share near the defect is the host's. A route is a chain of hops that carries As on without end, at least partly along the named direction, and its migration barrier is its highest point over that defect's lowest form. A guest and its vacancy or extra atom travel together, within about half the cell's width, so routes on which they part are left out. Each migration barrier counts from the lowest state in its own cell, so where the boundary binds the mover it can have a higher one than the crystal and still carry more.", "known_errors": "In random cases with a gap, a second search, twice as hard and on another potential, changed the easiest direction's value by 0.14 eV on average (10% of the mean value), and by over 0.1 eV in 2 of 12, and the other direction's by 0.05 eV on average (3% of the mean value), and by over 0.1 eV in 1 of 10. In tests, mostly of metals' grain boundaries, a new search in a cell of about twice the area changed the easiest direction's value by 0.15 eV on average (8% of the mean value), and by over 0.1 eV in 7 of 12, and the other direction's by 0.13 eV on average (6% of the mean value), and by over 0.1 eV in 3 of 11. One ordered boundary or interface at 0 K isn't a real one, which is more disordered and has many routes.", "lab_check": "Too few measurements could be compared to pass or fail our migration barriers in semiconductors. The mean error of r²SCAN was 1.39 eV for 5 activation energies of guests in polycrystalline Si, two of them of one guest (51% of their size, with 4 of ours too low). A dopant's measured one includes the cost of forming the defect that carries it, which a migration barrier doesn't. Counted instead from the dopant on its site, as we did only afterwards, As's two values are 30 and 33% too low.", "clean_boundary": {"method": "r²SCAN", "crystal": "diamond", "sigma": 19, "disorientation_deg": 26.53, "energy_J_m2": 0.342, "excess_volume_A": 0.04, "work_of_separation_J_m2": 3.09, "roomiest_hole_radius_A": 2.69, "roomiest_hole_radius_in_the_bulk_A": 2.36, "repeat_in_coincidence_cells": 1, "found_by": "A search of 798 trials on interatomic potentials, ranked by the learned PET-MAD, varied the grains' slide, the boundary's number of atoms and its repeat, at the crystal's composition. r²SCAN relaxed the lowest candidates, and this is the lowest of those that ended soundly, or the simplest that ties with it."}, "gap_of_the_perfect_crystal_eV": {"r²SCAN": 0.77, "HSE06": 1.13, "DD-PBE0": 0.99, "PBEsol": 0.47}, "doubts": ["Some of these results are doubtful; see the notes after them."], "in_the_perfect_crystal": [{"defect": "As in place of Si, with one Si vacancy", "searched": {"PET-MAD": {"starts": 13, "forms": 4, "paths": 10}, "r²SCAN": {"forms": 3, "paths": 3, "further_tops_looked_at": 8}}, "forms": [{"form": "A", "As": {"neighbours_A": {"Si": [2.4, 2.4, 2.41]}, "next_atom_beyond_those_A": 3.55, "Voronoi_volume_A3": 24.2, "from_the_nearest_Si_site_A": 0.16, "Bader_charge_e": -0.92, "moment_muB": 0.02}, "emptiest_Si_site_before_it_was_emptied": {"neighbours_A": {"Si": [2.36, 2.36, 2.36, 2.36]}, "next_atom_beyond_those_A": 3.85, "Voronoi_volume_A3": 20.2}, "nearest_atom_to_that_site_now_A": 2.03, "As_to_that_A": 2.2, "levels": {"r²SCAN": {"highest_filled": {"eV": 0.03, "share_near_the_defect": 0.31}, "lowest_empty": {"eV": 0.67, "share_near_the_defect": 0.38}, "cell_moment_muB": 1.0}, "HSE06": {"highest_filled": {"eV": 0.08, "share_near_the_defect": 0.34}, "lowest_empty": {"eV": 1.01, "share_near_the_defect": 0.39}, "cell_moment_muB": 1.0}}, "over_the_lowest_form_eV": {"r²SCAN": 0.0}}, {"form": "B", "As": {"neighbours_A": {"Si": [2.4, 2.41, 2.42, 2.42]}, "next_atom_beyond_those_A": 3.72, "Voronoi_volume_A3": 21.1, "from_the_nearest_Si_site_A": 0.06, "Bader_charge_e": -1.19, "moment_muB": 0.0}, "emptiest_Si_site_before_it_was_emptied": {"neighbours_A": {"Si": [2.36, 2.36, 2.36, 2.36]}, "next_atom_beyond_those_A": 3.85, "Voronoi_volume_A3": 20.2}, "nearest_atom_to_that_site_now_A": 1.93, "As_to_that_A": 3.87, "levels": {"r²SCAN": {"highest_filled": {"eV": 0.18, "share_near_the_defect": 0.41}, "lowest_empty": {"eV": 0.69, "share_near_the_defect": 0.36}, "cell_moment_muB": 1.0}}, "over_the_lowest_form_eV": {"r²SCAN": 1.01}}, {"form": "C", "As": {"neighbours_A": {"Si": [2.42, 2.42, 2.43, 2.43]}, "next_atom_beyond_those_A": 3.84, "Voronoi_volume_A3": 21.4, "from_the_nearest_Si_site_A": 0.02, "Bader_charge_e": -1.21, "moment_muB": 0.0}, "emptiest_Si_site_before_it_was_emptied": {"neighbours_A": {"Si": [2.36, 2.36, 2.36, 2.36]}, "next_atom_beyond_those_A": 3.85, "Voronoi_volume_A3": 20.2}, "nearest_atom_to_that_site_now_A": 2.11, "As_to_that_A": 4.5, "levels": {"r²SCAN": {"highest_filled": {"eV": 0.19, "share_near_the_defect": 0.37}, "lowest_empty": {"eV": 0.77, "share_near_the_defect": 0.38}, "cell_moment_muB": 3.0}}, "over_the_lowest_form_eV": {"r²SCAN": 1.04}}], "main_hops": [{"hop": 1, "between_forms": ["A", "A"], "atoms_that_move_A": [["As", 2.04]], "As_at_the_top": {"neighbours_A": {"Si": [2.78, 2.79, 2.83, 2.83, 2.86, 2.86]}, "next_atom_beyond_those_A": 3.99, "Voronoi_volume_A3": 22.7, "Bader_charge_e": -0.28, "moment_muB": -0.02}, "levels": {"r²SCAN": {"highest_filled": {"eV": 0.05, "share_near_the_defect": 0.31}, "lowest_empty": {"eV": 0.41, "share_near_the_defect": 0.45}, "cell_moment_muB": -1.0}}, "top_over_its_two_ends_eV": {"r²SCAN": [1.08, 1.08]}, "top_over_the_lowest_form_eV": {"r²SCAN": 1.08}}, {"hop": 2, "between_forms": ["B", "A"], "atoms_that_move_A": [["Si", 1.73]], "Si_at_the_top": {"neighbours_A": {"Si": [2.42, 2.51], "As": [2.45]}, "next_atom_beyond_those_A": 2.98, "Voronoi_volume_A3": 22.0, "Bader_charge_e": 0.27, "moment_muB": -0.0}, "levels": {"r²SCAN": {"highest_filled": {"eV": 0.42, "share_near_the_defect": 0.45}, "lowest_empty": {"eV": 0.64, "share_near_the_defect": 0.46}}, "HSE06": {"highest_filled": {"eV": 0.36, "share_near_the_defect": 0.44}, "lowest_empty": {"eV": 0.83, "share_near_the_defect": 0.49}, "cell_moment_muB": 1.0}}, "top_over_its_two_ends_eV": {"r²SCAN": [0.12, 1.13]}, "top_over_the_lowest_form_eV": {"r²SCAN": 1.13}}, {"hop": 3, "between_forms": ["B", "C"], "atoms_that_move_A": [["Si", 1.69]], "Si_at_the_top": {"neighbours_A": {"Si": [2.4, 2.45, 2.46]}, "next_atom_beyond_those_A": 3.09, "Voronoi_volume_A3": 21.7, "Bader_charge_e": 0.15, "moment_muB": -0.09}, "levels": {"r²SCAN": {"highest_filled": {"eV": 0.22, "share_near_the_defect": 0.46}, "lowest_empty": {"eV": 0.71, "share_near_the_defect": 0.48}, "cell_moment_muB": -1.0}, "HSE06": {"highest_filled": {"eV": 0.31, "share_near_the_defect": 0.49}, "lowest_empty": {"eV": 1.03, "share_near_the_defect": 0.5}, "cell_moment_muB": 1.0}}, "top_over_its_two_ends_eV": {"r²SCAN": [0.13, 0.09]}, "top_over_the_lowest_form_eV": {"r²SCAN": 1.14}}], "lowest_route_in_any_direction": {"hops_in_a_repeat": 18, "repeat_A": 3.85, "highest_hop": 3, "migration_barrier_eV": {"r²SCAN": 1.14, "HSE06": 1.17, "DD-PBE0": 1.11, "PBEsol": 0.97}}}], "at_the_boundary": [{"defect": "As in place of Si, with one Si vacancy", "searched": {"PET-MAD": {"starts": 120, "forms": 82, "paths": 143}, "r²SCAN": {"forms": 37, "paths": 18, "further_tops_looked_at": 12}}, "forms": [{"form": "A", "As": {"height_A": 1.29, "neighbours_A": {"Si": [2.35, 2.37, 2.39]}, "next_atom_beyond_those_A": 3.31, "Voronoi_volume_A3": 23.3, "from_the_nearest_Si_site_A": 0.16, "moment_muB": 0.04}, "emptiest_Si_site_before_it_was_emptied": {"height_A": 1.65, "neighbours_A": {"Si": [2.29, 2.32, 2.35, 2.35]}, "next_atom_beyond_those_A": 3.3, "Voronoi_volume_A3": 19.1}, "nearest_atom_to_that_site_now_A": 1.79, "As_to_that_A": 2.22, "levels": {"r²SCAN": {"highest_filled": {"eV": 0.06, "share_near_the_defect": 0.49}, "lowest_empty": {"eV": 0.82, "share_near_the_defect": 0.37}, "cell_moment_muB": 1.0}, "HSE06": {"highest_filled": {"eV": 0.14, "share_near_the_defect": 0.5}, "lowest_empty": {"eV": 1.15, "share_near_the_defect": 0.39}, "cell_moment_muB": 1.0}}, "over_the_lowest_form_eV": {"r²SCAN": 0.0}}, {"form": "B", "As": {"height_A": 1.65, "neighbours_A": {"Si": [2.34, 2.36, 2.39]}, "next_atom_beyond_those_A": 3.28, "Voronoi_volume_A3": 22.7, "from_the_nearest_Si_site_A": 0.16, "moment_muB": 0.02}, "emptiest_Si_site_before_it_was_emptied": {"height_A": 1.19, "neighbours_A": {"Si": [2.34, 2.35, 2.35, 2.38]}, "next_atom_beyond_those_A": 3.66, "Voronoi_volume_A3": 20.9}, "nearest_atom_to_that_site_now_A": 1.94, "As_to_that_A": 2.21, "levels": {"r²SCAN": {"highest_filled": {"eV": -0.13, "share_near_the_defect": 0.36}, "lowest_empty": {"eV": 0.68, "share_near_the_defect": 0.39}, "cell_moment_muB": 1.0}}, "over_the_lowest_form_eV": {"r²SCAN": 0.65}}, {"form": "C", "As": {"height_A": 2.58, "neighbours_A": {"Si": [2.38, 2.41, 2.44]}, "next_atom_beyond_those_A": 3.53, "Voronoi_volume_A3": 25.3, "from_the_nearest_Si_site_A": 0.15, "moment_muB": 0.02}, "emptiest_Si_site_before_it_was_emptied": {"height_A": 2.2, "neighbours_A": {"Si": [2.36, 2.36, 2.4, 2.42]}, "next_atom_beyond_those_A": 3.74, "Voronoi_volume_A3": 20.8}, "nearest_atom_to_that_site_now_A": 2.11, "As_to_that_A": 2.21, "levels": {"r²SCAN": {"highest_filled": {"eV": -0.12, "share_near_the_defect": 0.29}, "lowest_empty": {"eV": 0.6, "share_near_the_defect": 0.42}, "cell_moment_muB": 1.0}}, "over_the_lowest_form_eV": {"r²SCAN": 0.84}}, {"form": "D", "As": {"height_A": 2.21, "neighbours_A": {"Si": [2.4, 2.43, 2.48]}, "next_atom_beyond_those_A": 3.48, "Voronoi_volume_A3": 25.3, "from_the_nearest_Si_site_A": 0.15, "moment_muB": 0.01}, "emptiest_Si_site_before_it_was_emptied": {"height_A": 2.6, "neighbours_A": {"Si": [2.34, 2.36, 2.36, 2.39]}, "next_atom_beyond_those_A": 3.79, "Voronoi_volume_A3": 20.4}, "nearest_atom_to_that_site_now_A": 1.95, "As_to_that_A": 2.21, "levels": {"r²SCAN": {"highest_filled": {"eV": -0.14, "share_near_the_defect": 0.32}, "lowest_empty": {"eV": 0.64, "share_near_the_defect": 0.41}, "cell_moment_muB": 1.0}}, "over_the_lowest_form_eV": {"r²SCAN": 0.94}}, {"form": "E", "As": {"height_A": 2.25, "neighbours_A": {"Si": [2.42, 2.43, 2.48, 2.49]}, "next_atom_beyond_those_A": 3.73, "Voronoi_volume_A3": 22.3, "from_the_nearest_Si_site_A": 0.09, "moment_muB": 0.0}, "emptiest_Si_site_before_it_was_emptied": {"height_A": 3.9, "neighbours_A": {"Si": [2.35, 2.35, 2.37, 2.4]}, "next_atom_beyond_those_A": 3.73, "Voronoi_volume_A3": 20.3}, "nearest_atom_to_that_site_now_A": 1.79, "As_to_that_A": 4.56, "levels": {"r²SCAN": {"highest_filled": {"eV": 0.41, "share_near_the_defect": 0.47}, "lowest_empty": {"eV": 0.86, "share_near_the_defect": 0.3}, "cell_moment_muB": 0.6}}, "over_the_lowest_form_eV": {"r²SCAN": 1.65}}], "main_hops": [{"hop": 1, "between_forms": ["one that isn't listed", "one that isn't listed"], "atoms_that_move_A": [["Si", 2.1], ["Si", 1.97], ["Si", 1.11]], "Si_at_the_top": {"height_A": 0.02, "neighbours_A": {"Si": [2.58, 2.59, 2.71, 2.76, 2.78, 2.88]}, "next_atom_beyond_those_A": 3.86, "Voronoi_volume_A3": 20.7, "moment_muB": -0.05}, "levels": {"r²SCAN": {"highest_filled": {"eV": 0.09, "share_near_the_defect": 0.52}, "lowest_empty": {"eV": 0.44, "share_near_the_defect": 0.54}, "cell_moment_muB": -1.0}, "HSE06": {"highest_filled": {"eV": 0.17, "share_near_the_defect": 0.54}, "lowest_empty": {"eV": 0.74, "share_near_the_defect": 0.56}, "cell_moment_muB": 1.0}}, "top_over_the_lowest_form_eV": {"r²SCAN": 1.76}}, {"hop": 2, "between_forms": ["A", "B"], "atoms_that_move_A": [["As", 2.07]], "As_at_the_top": {"height_A": 1.57, "neighbours_A": {"Si": [2.57, 2.73, 2.75, 2.77, 2.93, 2.95]}, "next_atom_beyond_those_A": 3.41, "Voronoi_volume_A3": 21.7, "moment_muB": 0.05}, "levels": {"r²SCAN": {"highest_filled": {"eV": 0.35, "share_near_the_defect": 0.48}, "lowest_empty": {"eV": 0.49, "share_near_the_defect": 0.49}, "cell_moment_muB": 1.4}, "HSE06": {"highest_filled": {"eV": 0.6, "share_near_the_defect": 0.51}, "lowest_empty": {"eV": 0.79, "share_near_the_defect": 0.51}, "cell_moment_muB": 1.4}}, "top_over_its_two_ends_eV": {"r²SCAN": [1.77, 1.12]}, "top_over_the_lowest_form_eV": {"r²SCAN": 1.77}}, {"hop": 3, "between_forms": ["D", "C"], "atoms_that_move_A": [["As", 2.06]], "As_at_the_top": {"height_A": 2.7, "neighbours_A": {"Si": [2.63, 2.63, 2.72, 2.92, 3.16]}, "next_atom_beyond_those_A": 3.46, "Voronoi_volume_A3": 24.5, "moment_muB": 0.02}, "levels": {"r²SCAN": {"highest_filled": {"eV": 0.33, "share_near_the_defect": 0.51}, "lowest_empty": {"eV": 0.4, "share_near_the_defect": 0.48}, "cell_moment_muB": 1.4}}, "top_over_its_two_ends_eV": {"r²SCAN": [1.06, 1.16]}, "top_over_the_lowest_form_eV": {"r²SCAN": 2.0}}, {"hop": 4, "between_forms": ["D", "E"], "atoms_that_move_A": [["Si", 2.26], ["Si", 2.11]], "Si_at_the_top": {"height_A": 2.83, "neighbours_A": {"Si": [2.48, 2.52, 2.66, 2.88, 3.01, 3.04]}, "next_atom_beyond_those_A": 3.83, "Voronoi_volume_A3": 21.0, "moment_muB": -0.02}, "levels": {"r²SCAN": {"highest_filled": {"eV": 0.35, "share_near_the_defect": 0.52}, "lowest_empty": {"eV": 0.59, "share_near_the_defect": 0.56}, "cell_moment_muB": -0.6}, "HSE06": {"highest_filled": {"eV": 0.58, "share_near_the_defect": 0.55}, "lowest_empty": {"eV": 0.89, "share_near_the_defect": 0.58}, "cell_moment_muB": 0.6}}, "top_over_its_two_ends_eV": {"r²SCAN": [1.36, 0.64]}, "top_over_the_lowest_form_eV": {"r²SCAN": 2.29}}], "lowest_route_along_[1-10]": {"hops_in_a_repeat": 12, "repeat_A": {"[1-10]": 3.85, "[11-6]": 0.0}, "highest_hop": 2, "migration_barrier_eV": {"r²SCAN": 1.77, "HSE06": 1.96, "DD-PBE0": 1.68, "PBEsol": 1.42}}, "lowest_route_along_[11-6]": {"hops_in_a_repeat": 22, "repeat_A": {"[1-10]": 1.92, "[11-6]": 8.39}, "highest_hop": 4, "migration_barrier_eV": {"r²SCAN": 2.29, "HSE06": 2.46, "DD-PBE0": 2.17, "PBEsol": 1.81}}}], "result": {"in the perfect crystal": {"migration_barrier_eV": {"r²SCAN": 1.14, "HSE06": 1.17, "DD-PBE0": 1.11, "PBEsol": 0.97}}, "along [1-10]": {"migration_barrier_eV": {"r²SCAN": 1.77, "HSE06": 1.96, "DD-PBE0": 1.68, "PBEsol": 1.42}}, "along [11-6]": {"migration_barrier_eV": {"r²SCAN": 2.29, "HSE06": 2.46, "DD-PBE0": 2.17, "PBEsol": 1.81}}, "segregation_energy_eV_negative_if_bound": {"r²SCAN": -0.99, "HSE06": -1.08, "DD-PBE0": -0.98, "PBEsol": -0.93}, "easiest_top_over_the_lowest_state_in_the_perfect_crystal_eV": {"r²SCAN": 0.78, "HSE06": 0.88, "DD-PBE0": 0.71, "PBEsol": 0.49}, "easiest_direction_less_the_perfect_crystal_eV": {"r²SCAN": 0.63, "HSE06": 0.79, "DD-PBE0": 0.58, "PBEsol": 0.45}, "agreement": "The methods agree on the sign. In r²SCAN, HSE06, DD-PBE0 and PBEsol the migration barrier is higher along the boundary. They span 0.34 eV, or 43% of the largest.", "with_the_segregation_energy_counted": {"about": "That difference plus the segregation energy is the change in the activation energy of the flux that this defect carries, while it's dilute and in equilibrium with the perfect crystal. A strongly bound one soon fills its sites, and then gains less. Another defect may carry more.", "easiest_direction_less_the_perfect_crystal_eV": {"r²SCAN": -0.36, "HSE06": -0.29, "DD-PBE0": -0.4, "PBEsol": -0.48}, "agreement": "The methods agree on the sign. In r²SCAN, HSE06, DD-PBE0 and PBEsol that flux has a lower activation energy along the boundary. They span 0.19 eV, or 40% of the largest."}, "log10_rates": {"about": "The common logarithm of (kT/h) exp(−E/kT), per second, with that migration barrier as E. The prefactor is assumed, and entropies and correlation are left out, so it may be off by a few powers of ten. It's for a defect that is already there.", "at_400_C": {"easiest direction": {"r²SCAN": -0.1, "HSE06": -1.5, "DD-PBE0": 0.6, "PBEsol": 2.5, "spread": 4.0}, "perfect crystal": {"r²SCAN": 4.6, "HSE06": 4.4, "DD-PBE0": 4.8, "PBEsol": 5.9, "spread": 1.5}}, "at_1000_C": {"easiest direction": {"r²SCAN": 6.4, "HSE06": 5.7, "DD-PBE0": 6.8, "PBEsol": 7.8, "spread": 2.1}, "perfect crystal": {"r²SCAN": 8.9, "HSE06": 8.8, "DD-PBE0": 9.0, "PBEsol": 9.6, "spread": 0.8}}}}, "structures": {"of": "As in place of Si, with one Si vacancy, at the boundary, relaxed in r²SCAN", "cell_A": [[5.7745, 8.3901, 0.0], [-5.7745, 8.3901, 0.0], [0.0, 0.0, 32.5489]], "boundary_at_z_A": 16.27, "symbols": "Si Si Si Si Si Si Si Si Si Si Si Si Si Si Si Si Si Si Si Si Si Si Si Si Si Si Si Si Si Si Si Si Si Si Si Si Si Si Si Si Si Si Si Si Si Si Si Si Si Si Si Si Si Si Si Si Si Si Si Si Si Si Si Si Si Si Si Si Si Si Si Si Si Si Si Si Si Si Si Si Si Si Si Si Si Si Si Si Si Si Si Si Si Si Si Si Si Si Si Si Si Si Si Si Si Si Si Si Si Si Si Si Si Si Si Si Si Si Si Si Si Si Si Si Si Si Si Si Si Si Si Si Si Si Si Si Si Si Si Si Si Si Si Si Si Si Si Si Si Si Si Si Si Si As", "lowest_form_A": [[1.92, 5.89, 0.0], [0.0, 4.56, 0.0], [1.92, 0.4, 1.19], [1.92, 7.52, 1.65], [1.92, 7.52, 30.9], [1.92, 0.4, 31.36], [0.0, 14.28, 0.0], [-1.92, 12.95, 0.0], [0.0, 8.79, 1.19], [0.0, 15.91, 1.65], [0.0, 15.91, 30.9], [0.0, 8.79, 31.36], [3.85, 14.28, 0.0], [1.92, 12.95, 0.0], [3.85, 8.79, 1.19], [3.85, 15.91, 1.65], [3.85, 15.91, 30.9], [3.85, 8.79, 31.36], [-0.0, 3.57, 2.22], [1.92, 2.26, 2.61], [1.92, 6.62, 3.79], [0.0, 5.26, 3.93], [1.92, 1.37, 4.83], [-0.0, 0.04, 5.2], [0.0, 4.4, 6.14], [1.92, 3.08, 6.46], [1.93, 7.57, 7.5], [0.0, 6.21, 7.69], [1.92, 2.22, 8.66], [-0.0, 0.88, 8.95], [0.0, 5.34, 9.9], [1.93, 4.03, 10.19], [1.92, 8.47, 11.43], [0.01, 7.08, 11.51], [1.93, 3.16, 12.38], [0.0, 1.84, 12.52], [-0.04, 6.14, 13.68], [1.9, 4.85, 14.08], [0.03, 0.88, 14.6], [-0.0, 2.5, 16.24], [1.93, 3.81, 16.25], [-0.02, 7.96, 17.37], [-0.01, 0.86, 17.88], [1.93, 4.8, 18.43], [-0.02, 6.08, 18.77], [-0.0, 1.78, 19.98], [1.93, 3.11, 20.13], [-0.01, 7.0, 20.99], [1.93, 8.34, 21.29], [1.93, 3.99, 22.33], [-0.0, 5.3, 22.64], [-0.0, 0.84, 23.58], [1.93, 2.18, 23.87], [-0.0, 6.18, 24.85], [1.92, 7.52, 25.12], [1.92, 3.06, 26.08], [0.0, 4.37, 26.41], [0.0, 0.02, 27.34], [1.92, 1.35, 27.71], [0.0, 5.25, 28.62], [1.92, 6.59, 28.78], [1.92, 2.26, 29.93], [0.0, 3.56, 30.33], [-1.92, 11.96, 2.22], [0.0, 10.65, 2.62], [-0.0, 14.99, 3.76], [-1.93, 13.65, 3.93], [0.0, 9.76, 4.85], [-1.92, 8.43, 5.21], [-1.92, 12.79, 6.14], [0.0, 11.48, 6.48], [-0.0, 15.93, 7.37], [-1.92, 14.6, 7.69], [0.0, 10.61, 8.7], [-1.92, 9.27, 8.95], [-1.92, 13.73, 9.89], [0.02, 12.4, 10.25], [-0.01, 16.77, 11.1], [-1.94, 15.47, 11.5], [0.04, 11.52, 12.46], [-1.92, 10.21, 12.54], [-1.96, 14.54, 13.67], [-0.05, 13.25, 14.07], [-1.97, 9.22, 14.61], [-1.91, 10.87, 16.23], [0.07, 12.13, 16.17], [-1.91, 16.33, 17.4], [-1.93, 9.24, 17.88], [0.03, 13.15, 18.39], [-1.9, 14.46, 18.8], [-1.92, 10.17, 19.98], [0.02, 11.49, 20.11], [-1.91, 15.39, 21.01], [-0.0, 16.72, 21.42], [0.01, 12.37, 22.31], [-1.92, 13.69, 22.66], [-1.92, 9.23, 23.58], [0.0, 10.57, 23.86], [-1.92, 14.57, 24.86], [-0.0, 15.9, 25.17], [0.0, 11.44, 26.07], [-1.92, 12.76, 26.41], [-1.92, 8.41, 27.34], [0.0, 9.74, 27.7], [-1.92, 13.64, 28.62], [0.0, 14.98, 28.79], [0.0, 10.65, 29.93], [-1.92, 11.95, 30.33], [1.92, 11.96, 2.21], [3.85, 10.65, 2.62], [3.85, 14.99, 3.76], [1.92, 13.65, 3.92], [3.85, 9.76, 4.85], [1.93, 8.44, 5.28], [1.92, 12.79, 6.12], [3.84, 11.48, 6.48], [3.85, 15.93, 7.37], [1.92, 14.6, 7.66], [3.84, 10.61, 8.69], [1.92, 9.31, 9.15], [1.92, 13.72, 9.86], [3.84, 12.41, 10.24], [3.85, 16.76, 11.1], [1.92, 15.45, 11.47], [3.83, 11.54, 12.44], [1.95, 10.27, 13.14], [1.9, 14.51, 13.66], [3.84, 13.25, 14.08], [3.95, 7.97, 15.07], [1.91, 16.35, 15.08], [1.95, 10.72, 15.71], [3.8, 12.14, 16.18], [1.91, 16.36, 17.44], [1.92, 9.25, 17.61], [3.82, 13.16, 18.39], [1.92, 14.48, 18.83], [1.93, 10.17, 19.78], [3.84, 11.5, 20.11], [1.92, 15.4, 21.04], [3.85, 16.72, 21.41], [3.84, 12.37, 22.31], [1.92, 13.69, 22.68], [1.93, 9.24, 23.5], [3.85, 10.57, 23.86], [1.92, 14.57, 24.88], [3.85, 15.9, 25.17], [3.85, 11.45, 26.07], [1.92, 12.76, 26.42], [1.92, 8.41, 27.31], [3.85, 9.74, 27.7], [1.92, 13.64, 28.63], [3.85, 14.98, 28.79], [3.85, 10.65, 29.93], [1.92, 11.95, 30.34], [0.08, 8.09, 14.98]], "top_of_the_easiest_route_A": [[1.92, 5.89, 0.0], [0.0, 4.56, 0.0], [1.92, 0.4, 1.19], [1.92, 7.52, 1.65], [1.92, 7.52, 30.9], [1.92, 0.4, 31.36], [0.0, 14.28, 0.0], [-1.92, 12.95, 0.0], [0.0, 8.79, 1.19], [0.0, 15.91, 1.65], [0.0, 15.91, 30.9], [0.0, 8.79, 31.36], [3.85, 14.28, 0.0], [1.92, 12.95, 0.0], [3.85, 8.79, 1.19], [3.85, 15.91, 1.65], [3.85, 15.91, 30.9], [3.85, 8.79, 31.36], [-0.01, 3.56, 2.21], [1.92, 2.26, 2.6], [1.92, 6.6, 3.76], [-0.01, 5.26, 3.91], [1.91, 1.36, 4.82], [-0.01, 0.04, 5.2], [-0.01, 4.39, 6.11], [1.91, 3.08, 6.45], [1.9, 7.53, 7.39], [-0.03, 6.18, 7.66], [1.91, 2.21, 8.65], [-0.02, 0.87, 8.94], [-0.05, 5.3, 9.87], [1.9, 4.02, 10.19], [1.91, 8.39, 11.13], [-0.02, 7.06, 11.44], [1.88, 3.17, 12.4], [-0.03, 1.82, 12.54], [0.04, 6.31, 13.68], [1.9, 4.89, 14.08], [-0.01, 0.86, 14.62], [0.01, 2.51, 16.25], [1.94, 3.84, 16.24], [0.07, 8.01, 17.45], [0.03, 0.87, 17.9], [1.95, 4.81, 18.45], [0.02, 6.12, 18.82], [0.02, 1.79, 20.0], [1.96, 3.12, 20.15], [0.02, 7.02, 21.05], [1.94, 8.35, 21.42], [1.95, 4.0, 22.36], [0.03, 5.32, 22.7], [0.02, 0.86, 23.61], [1.94, 2.19, 23.89], [0.02, 6.19, 24.9], [1.94, 7.52, 25.19], [1.94, 3.06, 26.1], [0.01, 4.38, 26.43], [0.01, 0.03, 27.35], [1.94, 1.35, 27.73], [0.01, 5.25, 28.64], [1.93, 6.59, 28.8], [1.93, 2.26, 29.94], [0.0, 3.56, 30.34], [-1.93, 11.95, 2.21], [-0.0, 10.65, 2.6], [-0.01, 14.98, 3.75], [-1.93, 13.65, 3.91], [-0.01, 9.75, 4.82], [-1.94, 8.43, 5.19], [-1.94, 12.78, 6.11], [-0.01, 11.47, 6.45], [-0.01, 15.92, 7.36], [-1.94, 14.59, 7.65], [-0.01, 10.6, 8.65], [-1.94, 9.27, 8.92], [-1.94, 13.72, 9.86], [-0.01, 12.41, 10.19], [-0.02, 16.76, 11.1], [-1.94, 15.44, 11.47], [-0.02, 11.54, 12.39], [-1.95, 10.22, 12.54], [-1.94, 14.56, 13.68], [-0.01, 13.25, 14.08], [-1.77, 9.23, 14.6], [-1.9, 10.89, 16.23], [0.03, 12.21, 16.24], [-1.9, 16.38, 17.44], [-1.88, 9.26, 17.87], [0.03, 13.2, 18.46], [-1.9, 14.5, 18.85], [-1.89, 10.18, 19.99], [0.03, 11.52, 20.16], [-1.9, 15.42, 21.06], [0.02, 16.74, 21.44], [0.02, 12.39, 22.36], [-1.91, 13.7, 22.7], [-1.91, 9.24, 23.6], [0.02, 10.58, 23.89], [-1.91, 14.58, 24.9], [0.02, 15.91, 25.19], [0.01, 11.46, 26.1], [-1.91, 12.77, 26.44], [-1.91, 8.42, 27.35], [0.01, 9.74, 27.73], [-1.92, 13.64, 28.64], [0.01, 14.98, 28.8], [0.0, 10.65, 29.94], [-1.92, 11.95, 30.34], [1.92, 11.95, 2.21], [3.84, 10.65, 2.61], [3.84, 14.98, 3.75], [1.92, 13.64, 3.91], [3.84, 9.75, 4.83], [1.91, 8.42, 5.22], [1.91, 12.78, 6.11], [3.84, 11.47, 6.46], [3.84, 15.92, 7.36], [1.91, 14.59, 7.65], [3.83, 10.6, 8.66], [1.91, 9.28, 8.96], [1.91, 13.72, 9.85], [3.8, 12.36, 10.25], [3.83, 16.78, 11.08], [1.91, 15.45, 11.46], [3.78, 11.5, 12.49], [1.81, 10.1, 12.76], [1.93, 14.54, 13.67], [3.89, 13.31, 14.1], [3.78, 8.04, 15.08], [2.0, 16.4, 15.07], [1.91, 10.8, 16.16], [3.83, 12.19, 16.23], [1.96, 16.38, 17.44], [1.98, 9.27, 17.9], [3.86, 13.19, 18.44], [1.95, 14.51, 18.85], [1.96, 10.2, 20.0], [3.88, 11.53, 20.17], [1.95, 15.42, 21.07], [3.87, 16.74, 21.43], [3.88, 12.4, 22.37], [1.95, 13.7, 22.7], [1.94, 9.24, 23.6], [3.87, 10.58, 23.89], [1.94, 14.58, 24.9], [3.87, 15.91, 25.19], [3.86, 11.46, 26.1], [1.94, 12.77, 26.44], [1.94, 8.42, 27.35], [3.86, 9.74, 27.73], [1.93, 13.64, 28.64], [3.86, 14.98, 28.8], [3.86, 10.65, 29.94], [1.93, 11.95, 30.34], [0.94, 8.68, 14.71]]}, "notes_on_the_results": {"doubts": ["For As in place of Si, with one Si vacancy, at the boundary: in DD-PBE0, the program doubts its electronic state at its highest point along [1-10]."]}, "run_times": ["search for forms and paths on the learned potential PET-MAD (155 atoms): 1,317 s on 16 vCPUs (AMD EPYC).", "r²SCAN relaxations of forms, paths and saddles in the DFT code, 66 runs (155 atoms): 256 to 31,940 s each on 8 vCPUs (AMD EPYC, AMD EPYC 9755, Intel Xeon).", "search for forms and paths on the learned potential PET-MAD, 17 runs (155 to 215 atoms): 4 to 870 s each on 8 vCPUs (AMD EPYC, Intel Xeon).", "r²SCAN single point, with a search for lower electronic states, in the DFT code, 10 runs (155 to 156 atoms): 342 to 1,468 s each on 8 vCPUs (AMD EPYC, AMD EPYC 9755, Intel Xeon).", "HSE06 stresses of the perfect crystal, for its lattice, in the DFT code (2 atoms): 7 s on 16 vCPUs (AMD EPYC).", "HSE06 single point, with a search for lower electronic states, in the DFT code, 5 runs (155 to 216 atoms): 25 to 65 s each on one H100.", "r²SCAN electronic permittivity of the perfect crystal (2 atoms): 3 s on 16 vCPUs (AMD EPYC).", "DD-PBE0 stresses of the perfect crystal, for its lattice, in the DFT code (2 atoms): 12 s on 16 vCPUs (AMD EPYC).", "DD-PBE0 single point, with a search for lower electronic states, in the DFT code, 5 runs (155 to 156 atoms): 20 to 41 s each on one H100.", "PBEsol stresses of the perfect crystal, for its lattice, in the DFT code (2 atoms): 3 s on 16 vCPUs (AMD EPYC).", "PBEsol single point, with a search for lower electronic states, in the DFT code, 8 runs (155 to 216 atoms): 159 to 1,033 s each on 8 vCPUs (AMD EPYC, Intel Xeon).", "HSE06 single point, with a search for lower electronic states, in the DFT code, 4 runs (156 to 215 atoms): 19 to 51 s each on one H200.", "r²SCAN band edges of the perfect crystal (2 atoms): 3 s on 16 vCPUs (AMD EPYC).", "HSE06 band edges of the perfect crystal (2 atoms): 5 s on 16 vCPUs (AMD EPYC).", "DD-PBE0 band edges of the perfect crystal (2 atoms): 5 s on 16 vCPUs (AMD EPYC).", "PBEsol band edges of the perfect crystal (2 atoms): 3 s on 16 vCPUs (AMD EPYC).", "r²SCAN relaxations of forms, paths and saddles in the DFT code, 9 runs (215 atoms): 433 to 5,968 s each on 16 vCPUs (AMD EPYC, Intel Xeon).", "r²SCAN single point, with a search for lower electronic states, in the DFT code, 6 runs (215 atoms): 22 to 43 s each on one H200.", "DD-PBE0 single point, with a search for lower electronic states, in the DFT code, 4 runs (215 to 216 atoms): 28 to 39 s each on one H200.", "PBEsol single point, with a search for lower electronic states, in the DFT code, in which at least one calculation stopped for want of memory (215 atoms): 534 s on 8 vCPUs (AMD EPYC).", "PBEsol single point, with a search for lower electronic states, in the DFT code (215 atoms): 275 s on 16 vCPUs (AMD EPYC).", "r²SCAN single point, with a search for lower electronic states, in the DFT code (216 atoms): 206 s on 16 vCPUs (AMD EPYC)."]}